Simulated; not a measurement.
{"property": "how strain changes a point defect's energies", "host": "wurtzite GaN", "formula": "GaN", "defect": "an interstitial W", "symbol": "W_i", "method": "Plane-wave PAW DFT, in a supercell of 300 sites with one k-point at Γ, Gaussian smearing of 0.01 eV and no symmetry, at 0 K and without vibrations, dispersion or spin–orbit coupling. Each charge starts from its own lowest site, structure and spin, which a search of many sites, rebonded shapes and random moves had found in r²SCAN and HSE06, without strain. HSE06 relaxed the atoms to 0.005 eV/Å without strain, and to 0.01 at each strain of the series. DD-r²SCAN and r²SCAN each moved the atoms again, without strain. Each method has its own lattice and elastic constants, and its cutoff's middle is 510 eV in HSE06, 570 eV in DD-r²SCAN and 570 eV in r²SCAN. DD-r²SCAN is a dielectric-dependent global hybrid on r²SCAN, whose 18.4% of exact exchange is the inverse of r²SCAN's optical permittivity. G₀W₀ gives only the slope of the host's gap, on r²SCAN's orbitals and lattice and among 6×6×2 k-points, and warned that its gap or screening isn't converged. Each relaxed cell was searched for lower electronic states, with an open shell's net spin held. A strained one starts from the unstrained structure and magnetic order, so another form may come lower under strain. Dipoles come from the stress less the perfect supercell's, averaged over the defect's own symmetry. Charged formation energies have Kumagai and Oba's correction, with r²SCAN's static permittivity and its slope in the strain. Their dipoles take the band edge's own slope, in place of the program's estimated offset.", "known_error": "Against measurements, and as a share of their mean size, HSE06 missed the volumes of 12 dopants in Si, Ge, GaAs and diamond by 20% on average, the pressure shifts of 16 levels in Si, Ge, GaAs and InP by 19%, and the traceless dipoles of 6 defects in Si and diamond by 26%, with every clear sign right. Most of those levels' shifts are largely the band's own. No other host was checked, and so no oxide or nitride.", "definitions": "Strain and stress are positive in tension. The conventional cell's a lies along x and its b in the plane of x and y, and tensors are listed as xx, yy, zz, yz, xz and xy. The elastic dipole is minus the formation energy's slope in the strain, with the atoms' chemical potentials fixed. The relaxation volume is that energy's slope in the pressure, where 1 Å³ is 6.24 meV/GPa. It's the crystal's change of volume at a fixed number of sites. An atom's listed neighbours are only its nearest, and may leave out bonds that are over about a tenth longer. A charged defect's values depend on where its electrons go, and have the Fermi level tied to the valence band's top unless they name the conduction band. Where a strain splits either edge, dipoles and slopes take its mean, while the series takes the highest valence state and the lowest conduction one. Under biaxial strain the crystal is a film on the named plane with a free face, and under uniaxial stress a bar along the named direction with free sides, both by linear elasticity. Slopes are for the printed orientation under each equivalent plane or direction. The series takes at each sign the one that lowers the energy most, as if the defect could turn. Each charge is oriented and turned by itself, so the difference of two charges' printed slopes needn't be a level's. The values hold only for the printed form and its copies under the host's symmetry. Any form on an unlike site or along an unlike bond (basal instead of along c, or the reverse) wasn't strained, though it can lie close in energy and have slopes of the other sign.", "notes": ["At the charges +3 and +2 the added W has taken a site of Ga, and the atom between the sites is the Ga that it ousted.", "By the search it can also take the charge 0, +1, +5 and +6, at which it wasn't strained.", "At a biaxial strain of -2% in HSE06, the charge +3 may have changed its form, as an atom moved 0.44 Å."], "host_crystal": {"space_group": "P6_3mc", "a_b_c_Å": {"HSE06": [3.185, 3.185, 5.178], "DD-r²SCAN": [3.171, 3.171, 5.157], "r²SCAN": [3.184, 3.184, 5.184]}, "volume_per_atom_Å3": {"HSE06": 11.37, "DD-r²SCAN": 11.23, "r²SCAN": 11.38}, "bulk_modulus_GPa": {"HSE06": 199, "DD-r²SCAN": 209, "r²SCAN": 196}, "elastic_constants_in_HSE06_GPa": {"C11": 368, "C12": 134, "C13": 96, "C33": 402, "C44": 101, "C66": 117}, "band_gap_eV": {"HSE06": 3.22, "DD-r²SCAN": 3.81, "r²SCAN": 2.37}, "gap_under_pressure_meV_per_GPa": {"HSE06": 38.6, "DD-r²SCAN": 37.6, "r²SCAN": 35.7, "G₀W₀": 46.2}, "dipole_to_add_per_unit_charge_for_the_conduction_band_in_HSE06_eV": [5.9, 5.9, 11.2, 0.0, 0.0, 0.0]}, "states": [{"charge": 4, "net_spin_μB": 0, "structure_in_HSE06": {"point_group_within_0.1_Å": "m", "in_words": "One W lies between the sites, with 1 N at 1.77 Å, 4 N at 2.19 to 2.23 Å and 1 Ga at 2.44 Å. One Ga lies between the sites, with 1 N at 1.83 Å, 3 N at 2.01 to 2.10 Å, 1 W at 2.44 Å and 1 Ga at 2.59 Å. A site of Ga, which in the perfect crystal has 4 neighbours at a mean 1.95 Å, is empty, with 2 N at 1.96 Å and 2 N at 2.15 Å from its middle. The host's other largest moves are Ga by 0.35 Å and Ga by 0.35 Å.", "nearest_atoms_Å": ["W 0.82 -0.47 0.96", "Ga -0.49 0.28 -0.95", "N -0.33 0.19 2.13", "N -2.07 1.20 -0.77", "N -0.25 -1.68 -0.58", "N 1.33 1.06 -0.58", "N -0.34 0.20 -3.05", "N 1.24 -2.43 1.85", "N 2.72 0.14 1.85", "Ga -2.11 1.22 -2.75", "Ga 1.42 1.34 2.79", "Ga -0.45 -1.90 2.79"]}, "Bader_charges_and_volumes_in_HSE06": "W +1.78 e and 11.8 Å³; Ga +1.56 e and 9.0 Å³; the perfect host's Ga +1.69 e and 9.1 Å³; the perfect host's N -1.69 e and 13.7 Å³", "elastic_dipole_eV": {"HSE06": [32.7, 33.5, 17.4, 1.2, -2.0, 0.7], "DD-r²SCAN": [33.8, 34.7, 18.1, 1.2, -2.1, 0.8], "r²SCAN": [34.3, 35.2, 17.9, 1.2, -2.1, 0.7]}, "relaxation_volume_Å3": {"HSE06": 22.4, "DD-r²SCAN": 22.1, "r²SCAN": 23.8}, "relaxation_volume_with_the_Fermi_level_at_the_conduction_band_Å3": {"HSE06": 47.2, "DD-r²SCAN": 46.2, "r²SCAN": 46.6}, "slopes_of_the_formation_energy": {"meV_per_%_of_biaxial_strain": {"(0 0 1)": {"HSE06": -579, "DD-r²SCAN": -597, "r²SCAN": -611}}, "meV_per_%_of_strain_under_uniaxial_stress": {"[1 0 0], [0 1 0]": {"HSE06": -191, "DD-r²SCAN": -195, "r²SCAN": -201}, "[1 1 0]": {"HSE06": -208, "DD-r²SCAN": -214, "r²SCAN": -217}}}}, {"charge": 3, "net_spin_μB": 1, "structure_in_HSE06": {"point_group_within_0.04_Å": "m", "in_words": "One W has 3 N at 1.95 to 1.99 Å, 1 N at 2.37 Å and 1 Ga at 2.41 Å, and lies 0.56 Å from a site of Ga, which in the perfect crystal has 4 neighbours at a mean 1.95 Å. One Ga lies between the sites, with 3 N at 1.93 to 1.96 Å, 1 W at 2.41 Å and 5 Ga at 2.49 to 2.58 Å. The host's other largest moves are N by 0.30 Å. The largest moments, in μB, are 0.82 on W.", "nearest_atoms_Å": ["W -0.70 0.41 -0.89", "Ga 0.70 -0.41 0.89", "N -0.81 0.47 1.70", "N -2.40 1.38 -0.93", "N 2.33 0.43 1.60", "N 0.80 -2.23 1.60", "N 0.97 1.47 -1.11", "N -0.79 -1.57 -1.11", "N -0.74 0.43 -3.26", "Ga 2.56 0.49 -0.49", "Ga 0.85 -2.47 -0.49", "Ga 0.77 1.56 2.43", "Ga -0.96 -1.45 2.43", "Ga 2.54 -1.46 2.38"]}, "Bader_charges_and_volumes_in_HSE06": "W +1.89 e and 13.2 Å³; Ga +1.14 e and 9.0 Å³", "elastic_dipole_eV": {"HSE06": [28.8, 30.1, 19.4, 2.6, -4.5, 1.2], "DD-r²SCAN": [29.9, 31.2, 19.9, 2.6, -4.4, 1.1], "r²SCAN": [30.0, 31.1, 20.5, 2.5, -4.3, 1.0]}, "relaxation_volume_Å3": {"HSE06": 21.0, "DD-r²SCAN": 20.7, "r²SCAN": 22.2}, "relaxation_volume_with_the_Fermi_level_at_the_conduction_band_Å3": {"HSE06": 39.6, "DD-r²SCAN": 38.8, "r²SCAN": 39.3}, "slopes_of_the_formation_energy": {"meV_per_%_of_biaxial_strain": {"(0 0 1)": {"HSE06": -496, "DD-r²SCAN": -515, "r²SCAN": -514}}, "meV_per_%_of_strain_under_uniaxial_stress": {"[1 0 0], [0 1 0]": {"HSE06": -159, "DD-r²SCAN": -165, "r²SCAN": -166}, "[1 1 0]": {"HSE06": -186, "DD-r²SCAN": -190, "r²SCAN": -188}}}}, {"charge": 2, "net_spin_μB": 2, "structure_in_HSE06": {"point_group_within_0.04_Å": "m", "in_words": "One W has 3 N at 1.96 to 1.98 Å, 1 Ga at 2.38 Å and 1 N at 2.53 Å, and lies 0.69 Å from a site of Ga, which in the perfect crystal has 4 neighbours at a mean 1.95 Å. One Ga lies between the sites, with 1 N at 1.88 Å, 2 N at 2.08 Å, 1 W at 2.38 Å, 2 Ga at 2.45 Å and 2 Ga at 2.62 Å. One N has 4 Ga at 1.88 to 1.98 Å, and lies 0.69 Å from a site of N, which in the perfect crystal has 4 neighbours at a mean 1.95 Å. The host's other largest moves are Ga by 0.38 Å and Ga by 0.38 Å. The largest moments, in μB, are 1.42 on W.", "nearest_atoms_Å": ["W 0.36 -0.21 -1.77", "Ga -0.76 0.44 0.23", "N 0.39 -0.23 1.55", "Ga 2.05 -1.19 1.58", "N 2.06 -1.19 -1.80", "N 0.45 1.76 -1.93", "Ga -1.18 -1.40 1.80", "Ga 0.62 1.72 1.80", "N -1.30 -1.27 -1.93", "N -2.62 -0.25 0.85", "N -1.10 2.40 0.85", "N 0.45 -0.26 -4.30", "Ga -2.84 -0.28 -1.20", "Ga -1.18 2.60 -1.20"]}, "Bader_charges_and_volumes_in_HSE06": "W +1.60 e and 15.0 Å³; Ga +0.99 e and 10.2 Å³; N -1.71 e and 13.0 Å³", "elastic_dipole_eV": {"HSE06": [22.6, 25.0, 37.3, -1.3, 2.2, 2.0], "DD-r²SCAN": [23.7, 26.1, 38.6, -1.3, 2.3, 2.1], "r²SCAN": [23.5, 25.7, 37.6, -1.2, 2.1, 1.9]}, "relaxation_volume_Å3": {"HSE06": 22.8, "DD-r²SCAN": 22.6, "r²SCAN": 23.6}, "relaxation_volume_with_the_Fermi_level_at_the_conduction_band_Å3": {"HSE06": 35.2, "DD-r²SCAN": 34.7, "r²SCAN": 35.0}, "slopes_of_the_formation_energy": {"meV_per_%_of_biaxial_strain": {"(0 0 1)": {"HSE06": -297, "DD-r²SCAN": -311, "r²SCAN": -315}}, "meV_per_%_of_strain_under_uniaxial_stress": {"[1 0 0], [0 1 0]": {"HSE06": -86, "DD-r²SCAN": -89, "r²SCAN": -92}, "[1 1 0]": {"HSE06": -132, "DD-r²SCAN": -136, "r²SCAN": -135}}}}], "levels": [{"transition": "(+4/+3)", "above_the_valence_band_eV": {"HSE06": 1.03, "DD-r²SCAN": 1.13, "r²SCAN": 0.34}, "growth_of_its_distance_from_the_valence_band_meV_per_GPa": {"HSE06": -9, "DD-r²SCAN": -9, "r²SCAN": -10}, "growth_of_its_distance_from_the_conduction_band_meV_per_GPa": {"HSE06": 47, "DD-r²SCAN": 46, "r²SCAN": 46}}, {"transition": "(+3/+2)", "above_the_valence_band_eV": {"HSE06": 1.68, "DD-r²SCAN": 1.86, "r²SCAN": 1.16}, "growth_of_its_distance_from_the_valence_band_meV_per_GPa": {"HSE06": 11, "DD-r²SCAN": 12, "r²SCAN": 9}, "growth_of_its_distance_from_the_conduction_band_meV_per_GPa": {"HSE06": 27, "DD-r²SCAN": 26, "r²SCAN": 27}}], "agreement_of_the_methods": "Each of the defect's volumes and slopes has 3 methods. Of the 19 that aren't close to zero, they agree on every sign, and their range is a median 4% of the largest size. They agree on the order of the charges' volumes.", "series_in_HSE06": {"hydrostatic_pressure": {"volume_change_%": [-1.5, 0.0, 1.5], "pressure_GPa": [3.09, 0.0, -2.88], "band_gap_eV": [3.341, 3.225, 3.11], "charge_+4": {"change_in_formation_energy_meV": [420, 0, -411], "the_same_at_the_conduction_band_meV": [885, 0, -871], "mean_distance_from_W_to_its_1_nearest_N_Å": [1.766, 1.767, 1.767]}, "charge_+3": {"change_in_formation_energy_meV": [396, 0, -403], "the_same_at_the_conduction_band_meV": [744, 0, -748], "mean_distance_from_W_to_its_3_nearest_N_Å": [1.973, 1.978, 1.987]}, "charge_+2": {"change_in_formation_energy_meV": [431, 0, -416], "the_same_at_the_conduction_band_meV": [663, 0, -646], "mean_distance_from_W_to_its_3_nearest_N_Å": [1.97, 1.975, 1.98]}, "(+4/+3)_above_the_valence_band_eV": [1.002, 1.027, 1.034], "(+3/+2)_above_the_valence_band_eV": [1.717, 1.682, 1.669]}, "biaxial_strain_on_(0 0 1)": {"strain_%": [-2.0, -1.0, 0.0, 1.0, 2.0], "stress_GPa": [-9.77, -4.71, 0.0, 4.37, 8.4], "volume_change_per_unit_strain": 1.52, "band_gap_eV": [3.321, 3.282, 3.225, 3.094, 2.944], "rise_of_the_valence_top_beyond_its_mean_slope_meV": [15, 4, 0, 62, 137], "charge_+4": {"change_in_formation_energy_meV": [1196, 590, 0, -340, -644], "the_same_at_the_conduction_band_meV": [1580, 818, 0, -864, -1768], "mean_distance_from_W_to_its_1_nearest_N_Å": [1.766, 1.767, 1.767, 1.767, 1.767]}, "charge_+3": {"change_in_formation_energy_meV": [1000, 500, 0, -307, -574], "the_same_at_the_conduction_band_meV": [1288, 671, 0, -700, -1417], "mean_distance_from_W_to_its_3_nearest_N_Å": [1.937, 1.968, 1.978, 1.989, 1.999]}, "charge_+2": {"change_in_formation_energy_meV": [602, 299, 0, -178, -341], "the_same_at_the_conduction_band_meV": [794, 413, 0, -440, -903], "mean_distance_from_W_to_its_3_nearest_N_Å": [1.954, 1.964, 1.975, 1.986, 1.997]}, "(+4/+3)_above_the_valence_band_eV": [0.83, 0.937, 1.027, 1.059, 1.097], "(+3/+2)_above_the_valence_band_eV": [1.285, 1.481, 1.682, 1.812, 1.915]}, "uniaxial_stress_along_[1 0 0]_unless_another_is_named": {"strain_%": [-1.0, 0.0, 1.0], "stress_GPa": [-3.15, 0.0, 3.02], "volume_change_per_unit_strain": 0.52, "band_gap_eV": [3.206, 3.225, 3.166], "rise_of_the_valence_top_beyond_its_mean_slope_meV": [39, 0, 36], "charge_+4": {"direction": ["[1 0 0]", null, "[1 1 0]"], "change_in_formation_energy_meV": [344, 0, -72], "the_same_at_the_conduction_band_meV": [268, 0, -308], "mean_distance_from_W_to_its_1_nearest_N_Å": [1.766, 1.767, 1.766]}, "charge_+3": {"direction": ["[1 0 0]", null, "[1 1 0]"], "change_in_formation_energy_meV": [270, 0, -84], "the_same_at_the_conduction_band_meV": [213, 0, -261], "mean_distance_from_W_to_its_3_nearest_N_Å": [1.976, 1.978, 1.983]}, "charge_+2": {"direction": ["[1 0 0]", null, "[1 1 0]"], "change_in_formation_energy_meV": [160, 0, -64], "the_same_at_the_conduction_band_meV": [122, 0, -182], "mean_distance_from_W_to_its_3_nearest_N_Å": [1.972, 1.975, 1.979]}, "(+4/+3)_above_the_valence_band_eV": [0.952, 1.027, 1.014], "(+3/+2)_above_the_valence_band_eV": [1.573, 1.682, 1.702]}}, "run_times": ["HSE06 relaxation and search for lower states of the perfect supercell, in the DFT code (300 atoms): 44 s on one H100.", "HSE06 relaxation and search for lower states, in the DFT code, 3 runs (301 atoms): 1,189 to 3,685 s each on 32 vCPUs (AMD EPYC, Intel Xeon).", "HSE06 relaxations and searches for lower states under strain of the perfect supercell, in the DFT code, 4 runs (300 atoms): 83 to 145 s each on one H200.", "HSE06 relaxations and searches for lower states under strain, in the DFT code, 3 runs (301 atoms): 11,093 to 18,294 s each on 32 vCPUs (AMD EPYC, AMD EPYC 9755).", "DD-r²SCAN relaxation and search for lower states of the perfect supercell, in the DFT code (300 atoms): 58 s on one H200.", "DD-r²SCAN relaxation and search for lower states, in the DFT code, 3 runs (301 atoms): 71 to 107 s each on one H100.", "r²SCAN relaxation and search for lower states of the perfect supercell, in the DFT code (300 atoms): 103 s on 32 vCPUs (AMD EPYC).", "r²SCAN relaxation and search for lower states, in the DFT code, 3 runs (301 atoms): 174 to 519 s each on 32 vCPUs (AMD EPYC, Intel Xeon)."]}